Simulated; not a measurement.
{"material": "I-42d ZnSiAs₂(110) on F-43m GaP(110)", "family": "junctions of semiconductors and insulators", "design": {"substrate": "GaP", "film": "ZnSiAs2", "fit": 1}, "method": "One abrupt interface between two stoichiometric slabs in vacuum, at 0 K, with the film strained to the substrate. Indices are on the axes of each space group's standard setting. Each crystal was relaxed beforehand in r²SCAN+rVV10 in VASP. The learned potential PET-MAD ranked its faces and endings, and with D3 chose the arrangement, and but for magnetic metals and some other magnets set the film's thinning and inner displacements and each slab's far face, which DFT holds as they are. r²SCAN+rVV10 in our DFT code (PAW, 480 eV, dipole correction) relaxed up to 6 Å on each side of the interface, and the same atoms of each slab alone, for up to three pairs of endings. The values are those of the pair with the highest work of separation less the cost of its two cuts, which is the potential's less what the bare slabs gain in DFT. Band edges are those of the unstrained bulk crystals in HSE06, plus any spin–orbit shift from r²SCAN in VASP, lined up by the atoms' potentials in each slab's middle, and followed to the interface along any field there.", "check_against_measurements": {"summary": "The valence offsets were compared with published measurements on 103 pairs, whatever face was measured, and the conduction offsets on 40, many of them derived from measured gaps. They were 0.91 and 0.93 eV off (root mean square). Half of the valence offsets were within 0.38 eV, but 19 missed by over 1 eV, and the worst by 3.9 eV. Sorted afterwards, those with a face that is said to be made neutral by a partly filled plane, or with a warning of a field, did no better than predicting no change, and those with a gap of over 6 eV were about 1.2 eV off. The work and the dipole are unchecked. About a fifth of the library was added after this comparison: most of its magnets, ordered alloys and semimetals, every crystal of over 24 atoms, and those with Pr, Nd or a noble gas.", "properties": {"valence offset": {"bar": "missed, with a mean error in a change of 0.92 eV, against a bar of 0.35 and 1.76 for predicting no change", "least_change_taken_as_resolved": "0.95 eV"}, "conduction offset": {"bar": "missed, with a mean error in a change of 0.70 eV, against a bar of 0.35 and 1.42 for predicting no change", "least_change_taken_as_resolved": "0.95 eV"}}}, "known_limit": "Our DFT code often warns that a k-mesh, which is shifted off Γ, lacks the crystal's symmetry. For 107 bulk crystals with that warning, the HSE06 gaps were within 0.1 eV of VASP's. Its effect on the slabs is untested.", "warnings": ["Nothing tests how far the two crystals would react in time, or whether this interface could be grown. Other faces, endings or oxygen contents can give very different values."], "substrate": {"formula": "GaP", "space_group": "F-43m", "lattice_lengths_A": [5.434, 5.434, 5.434], "face": "(110)", "cells_in_the_ending": 1, "outer_planes_before_relaxing": "GaP, GaP at 1.9 Å", "on_the_relaxed_bare_face": "each element's outermost atom lies at a depth of 0.0 Å for P and 0.6 Å for Ga", "hse06_gap_eV": 2.21, "r2scan_rvv10_gap_without_spin_orbit_coupling_eV": 1.79, "spin_orbit_coupling_included": true, "bare_ionisation_energy_eV": 5.75, "bare_electron_affinity_eV": 3.54}, "film": {"formula": "ZnSiAs2", "space_group": "I-42d", "lattice_lengths_A": [5.592, 5.592, 10.902], "face": "(110)", "cells_in_the_ending": 1, "outer_planes_before_relaxing": "ZnSiAs₂, ZnSiAs₂ at 2.0 Å", "on_the_relaxed_bare_face": "each element's outermost atom lies at a depth of 0.0 Å for As, 0.9 Å for Zn and 0.9 Å for Si", "note": "The lattice lengths are the unstrained crystal's, and the bare levels the strained film's.", "hse06_gap_eV": 1.69, "r2scan_rvv10_gap_without_spin_orbit_coupling_eV": 1.37, "spin_orbit_coupling_included": true, "bare_ionisation_energy_eV": 5.32, "bare_electron_affinity_eV": 3.62}, "fit": "1 cell of ZnSiAs₂(110) on 2 of GaP(110), with [1-1-1] along [1-1-2], in 41.8 Å² and 88 atoms; the film is strained by −0.3% and −2.8% in the plane and +0.6% along its normal", "values": {"valence_offset_eV": 0.38, "conduction_offset_eV": -0.13, "work_of_separation_J_per_m2": 1.92, "shortest_distance_across_A": 2.28, "interface_dipole_eV": -0.05, "alignment": "between types I and II, as the two conduction edges are nearly level"}, "standard_errors": {}, "definitions": {"valence_offset_eV": "The film's valence edge less the substrate's.", "conduction_offset_eV": "The film's conduction edge less the substrate's.", "work_of_separation_J_per_m2": "The energy to part the interface into two relaxed slabs, with the film still strained.", "shortest_distance_across_A": "The shortest distance between an atom of the substrate and one of the film.", "interface_dipole_eV": "How far joining raises the film's levels against the substrate's, from where a common vacuum level puts them."}, "search": ["the learned potential PET-MAD, with D3's dispersion, relaxed 32 placings, and has a work of separation of 1.93 J/m² for this one", "GaP ends, before relaxing and in one cell of its face, in GaP, GaP at 1.9 Å", "ZnSiAs₂ ends, before relaxing and in one cell of its face, in ZnSiAs₂, ZnSiAs₂ at 2.0 Å"], "other_endings": [], "bonding": "shortest distance across 2.28 Å (Si–P, the film's atom first); contacts within 1.17 times their covalent radii and 0.7 Å of both atoms' shortest: Si–P 2.4 per nm² at 2.28 Å, Zn–P 2.4 per nm² at 2.31 Å, As–Ga 4.8 per nm² at 2.41–2.47 Å", "structure": {"cell_A": [[3.843, 5.434, 0.0], [-3.843, 5.434, 0.0], [0.0, 0.0, 56.0]], "symbols": "Ga P Ga P Ga P Ga P Ga P Ga P Ga P Ga P Ga P Ga P Ga P Ga P Ga P Ga P Ga P Ga P Ga P Ga P Ga P Ga P As Zn Si As As Zn Si As As Zn Si As As Zn Si As As Zn Si As As Zn Si As As Zn Si As As Zn Si As As Zn Si As As Zn Si As As Zn Si As As Zn Si As", "substrate_atoms": 40, "positions_from_the_learned_potential_A": [[-1.93, 7.77, 7.76], [-0.01, 1.2, 7.16], [-0.0, 0.0, 9.21], [1.92, 4.08, 9.29], [-1.92, 8.14, 11.22], [-0.0, 1.34, 11.18], [0.0, 0.0, 13.12], [1.92, 4.08, 13.12], [1.92, 2.72, 15.04], [-0.0, 1.36, 15.04], [0.0, 0.0, 16.96], [1.92, 4.08, 16.96], [1.92, 2.72, 18.88], [-0.0, 1.36, 18.88], [-3.84, 5.43, 20.8], [1.92, 4.08, 20.79], [1.92, 2.74, 22.7], [0.02, 1.36, 22.72], [3.79, 5.41, 24.61], [1.91, 4.06, 24.61], [1.92, 7.77, 7.76], [-0.01, 6.64, 7.16], [-0.0, 5.44, 9.21], [-1.92, 4.08, 9.29], [1.92, 8.14, 11.22], [-0.0, 6.77, 11.18], [0.0, 5.43, 13.12], [-1.92, 4.08, 13.12], [-1.92, 2.72, 15.04], [-0.0, 6.79, 15.04], [0.0, 5.43, 16.96], [-1.92, 4.08, 16.96], [-1.92, 2.72, 18.88], [-0.0, 6.79, 18.88], [0.0, 5.43, 20.78], [-1.92, 4.07, 20.82], [1.92, 8.12, 22.72], [-0.02, 6.8, 22.69], [0.06, 5.45, 24.6], [-1.91, 4.08, 24.67], [-1.89, 3.97, 48.84], [0.06, 10.57, 48.0], [-0.13, 5.04, 47.98], [1.84, 3.92, 48.51], [0.02, 6.82, 46.48], [-1.9, 2.9, 46.58], [-1.89, 8.19, 46.46], [0.02, 1.43, 46.34], [1.97, 4.09, 44.49], [0.02, 5.5, 44.41], [-0.01, 0.07, 44.43], [-1.96, 4.12, 44.42], [-0.04, 1.4, 42.5], [1.92, 2.79, 42.46], [-1.92, 2.79, 42.45], [0.04, 6.85, 42.4], [-1.88, 4.13, 40.52], [-0.0, 0.08, 40.46], [0.0, 5.51, 40.47], [1.88, 4.12, 40.41], [-0.04, 6.84, 38.52], [-1.92, 2.79, 38.48], [1.93, 2.79, 38.47], [0.04, 1.41, 38.42], [1.96, 4.13, 36.54], [-0.0, 5.51, 36.48], [0.0, 0.07, 36.49], [-1.96, 4.12, 36.44], [-0.04, 1.4, 34.54], [1.92, 2.79, 34.5], [-1.92, 2.79, 34.49], [0.04, 6.85, 34.44], [-1.88, 4.13, 32.56], [-0.0, 0.08, 32.5], [0.0, 5.51, 32.51], [1.88, 4.12, 32.46], [-0.04, 6.85, 30.59], [-1.92, 2.81, 30.51], [1.92, 2.79, 30.52], [0.03, 1.41, 30.47], [1.95, 4.13, 28.6], [0.0, 5.53, 28.57], [-0.0, 0.06, 28.54], [-1.94, 4.13, 28.47], [-0.02, 1.43, 26.6], [1.97, 2.83, 26.55], [1.86, 8.21, 26.53], [0.01, 6.83, 26.57]], "relaxed_positions_A": [[-1.93, 7.77, 7.76], [-0.01, 1.2, 7.16], [-0.0, 0.0, 9.21], [1.92, 4.08, 9.29], [-1.92, 8.14, 11.22], [-0.0, 1.34, 11.18], [0.0, 0.0, 13.12], [1.92, 4.08, 13.12], [1.92, 2.72, 15.04], [0.0, 1.36, 15.04], [0.0, 0.0, 16.96], [1.92, 4.08, 16.96], [1.92, 2.72, 18.88], [0.0, 1.36, 18.88], [-3.84, 5.43, 20.8], [1.92, 4.08, 20.79], [1.92, 2.73, 22.71], [0.01, 1.36, 22.73], [3.79, 5.41, 24.63], [1.9, 4.07, 24.62], [1.92, 7.77, 7.76], [-0.01, 6.64, 7.16], [-0.0, 5.44, 9.21], [-1.92, 4.08, 9.29], [1.92, 8.14, 11.22], [-0.0, 6.77, 11.18], [0.0, 5.43, 13.12], [-1.92, 4.08, 13.12], [-1.92, 2.72, 15.04], [0.0, 6.79, 15.04], [0.0, 5.43, 16.96], [-1.92, 4.08, 16.96], [-1.92, 2.72, 18.88], [0.0, 6.79, 18.88], [0.0, 5.43, 20.79], [-1.92, 4.07, 20.82], [1.92, 8.12, 22.74], [-0.02, 6.79, 22.69], [0.05, 5.45, 24.61], [-1.91, 4.08, 24.68], [-1.89, 3.97, 48.88], [0.06, 10.58, 48.03], [-0.13, 5.04, 48.01], [1.84, 3.92, 48.54], [0.02, 6.83, 46.51], [-1.89, 2.9, 46.61], [-1.89, 8.19, 46.5], [0.02, 1.43, 46.38], [1.97, 4.09, 44.53], [0.02, 5.51, 44.45], [-0.01, 0.07, 44.46], [-1.96, 4.13, 44.45], [-0.04, 1.41, 42.54], [1.92, 2.8, 42.49], [-1.92, 2.8, 42.49], [0.04, 6.85, 42.44], [-1.88, 4.14, 40.55], [-0.0, 0.08, 40.49], [0.0, 5.51, 40.5], [1.88, 4.13, 40.45], [-0.04, 6.84, 38.56], [-1.92, 2.8, 38.51], [1.93, 2.8, 38.51], [0.04, 1.42, 38.46], [1.96, 4.14, 36.57], [-0.0, 5.52, 36.52], [0.0, 0.08, 36.52], [-1.96, 4.13, 36.47], [-0.04, 1.41, 34.58], [1.92, 2.8, 34.53], [-1.92, 2.8, 34.53], [0.04, 6.85, 34.48], [-1.88, 4.14, 32.59], [-0.0, 0.08, 32.54], [0.0, 5.51, 32.54], [1.88, 4.13, 32.49], [-0.04, 6.86, 30.62], [-1.92, 2.82, 30.54], [1.92, 2.8, 30.56], [0.04, 1.41, 30.49], [1.95, 4.13, 28.63], [0.01, 5.54, 28.6], [-0.0, 0.06, 28.56], [-1.94, 4.14, 28.48], [-0.03, 1.43, 26.62], [1.96, 2.84, 26.57], [1.85, 8.21, 26.55], [0.01, 6.83, 26.58]], "largest_force_eV_per_A": 0.019}, "run_times": ["structure search with the learned potential PET-MAD and D3 (88 atoms): 115 s on 16 vCPUs (Intel Xeon).", "r²SCAN+rVV10 potentials and edges of a bulk crystal in our DFT code, 2 runs (2 to 8 atoms): 3 to 8 s each on 16 vCPUs (AMD EPYC).", "HSE06 band edges of a bulk crystal in our DFT code, 2 runs (2 to 8 atoms): 8 to 18 s each on 16 vCPUs (Intel Xeon).", "r²SCAN+rVV10 relaxation of a slab in our DFT code, 3 runs (40 to 88 atoms): 34 to 289 s each on 16 vCPUs (AMD EPYC).", "r²SCAN+rVV10 single point of a slab in our DFT code, 3 runs (40 to 88 atoms): 27 to 88 s each on 16 vCPUs (AMD EPYC)."]}